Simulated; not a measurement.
{"formula": "RbMnS2", "space_group": "Fddd", "property": "a calculation that gave no result", "of": {"calculation": "magnetocrystalline anisotropy", "settings": {"functional": "r2SCAN", "self-consistent": false}}, "method": {"name": "magnetocrystalline anisotropy, for the crystal as relaxed in r²SCAN+rVV10", "program": "dft"}, "notes": ["The remaining notes are on the crystal's structure and ground state.", "r²SCAN+rVV10 can give a metal moments that are too large, or that the real one lacks, and can choose the wrong order."], "caution": "The crystal's structure or ground state is in some doubt; see the notes after the results.", "structure": {"origin_choice": 2, "cell": {"a": 5.713, "b": 12.945, "c": 22.918}, "sites": [["Rb", "16g", 0.125, 0.125, 0.3036], ["Mn", "8a", 0.125, 0.125, 0.125], ["Mn", "8b", 0.125, 0.125, 0.625], ["S", "32h", 0.1066, 0.2802, 0.4281]], "relaxed_in": "r²SCAN+rVV10", "starting_structure": "a guess, made by putting other elements into another crystal's structure, and relaxing or resizing it with learned potentials"}, "ground_state": {"method": "r²SCAN+rVV10", "program": "dft", "energy_above_hull_meV_per_atom": 61, "magnetic_order": "ferrimagnetic"}, "notes_on_the_results": {"notes": ["The anisotropy is not settled, since the spins' response to spin–orbit coupling comes out unstable. An unstable response may be the method's fault, or the calculated collinear order may be no minimum.", "The remaining notes are on the crystal's structure and ground state.", "The crystal's relaxation began in space group Immm with 8 atoms in the primitive cell, and didn't keep that symmetry.", "Another structure of this formula, one built by analogy with a form of RbFeS₂, in space group C2/c, lies 10 meV per atom below the crystal.", "The ground state's bands, in r²SCAN+rVV10, touch or overlap only slightly, and that functional can close a real gap."]}, "run_times": {"this_calculation": ["r²SCAN single point with force-theorem magnetic anisotropy, stopped by an error, 3 runs (16 atoms, 120 k-points, spin-polarised): 62 s to 4.8 min each on 16 vCPUs, summing to 10 min."]}}